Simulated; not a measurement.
{"material": "Fddd TiSi₂(111) on C2/m Al₂O₃(100)", "family": "metals on semiconductors and insulators", "design": {"substrate": "Al2O3 C2/m", "film": "TiSi2", "fit": 1}, "method": "One abrupt interface between two stoichiometric slabs in vacuum, at 0 K, with the film strained to the substrate. Indices are on the axes of each space group's standard setting. Each crystal was relaxed beforehand in r²SCAN+rVV10 in VASP. The learned potential PET-MAD ranked its faces and endings, and with D3 chose the arrangement, and but for magnetic metals and some other magnets set the film's thinning and inner displacements and each slab's far face, which DFT holds as they are. r²SCAN+rVV10 in our DFT code (PAW, 480 eV, dipole correction) relaxed up to 6 Å on each side of the interface, and the same atoms of each slab alone, for up to three pairs of endings. The values are those of the pair with the highest work of separation less the cost of its two cuts, which is the potential's less what the bare slabs gain in DFT. Band edges are those of the unstrained bulk crystals in HSE06, plus any spin–orbit shift from r²SCAN in VASP, lined up by the atoms' potentials in each slab's middle, and followed to the interface along any field there.", "check_against_measurements": {"summary": "The barriers were compared with published measurements on 249 pairs, whatever face was measured and with a pair's two barriers related by its measured gap, and were 0.45 eV off for electrons and 0.53 for holes (root mean square), with the largest misses on wide gaps. Their differences between two substrates under one metal beat predicting none, though for electrons only narrowly without the gaps of over 5 eV, but those between two metals on one substrate didn't: they were 0.44 eV off against 0.38, though 70% of those measured at 0.2 eV or more had the right sign. The works were compared with those of 62 pairs, mostly from liquid drops on ceramics or glass and then raised by 28% (the median by which the solid metals' calculated surface energies exceed their liquids' measured surface tensions), and were 0.76 J/m² too high on average, most of all on nitrides, SiC and diamond, and their differences were worse than predicting none (1.04 against 0.54 J/m²). The dipole is unchecked. Where two metals' barriers were calculated to differ by 0.65 eV or more, the measured difference was typically a third of that, so a ranking of metals is the calculation's, and may not hold in real contacts. The 25 electron barriers that were calculated at 0.6 eV or less, with 1.5 eV or more for holes, were 0.5 eV too low on average. About a fifth of the library was added after this comparison: most of its magnets, ordered alloys and semimetals, every crystal of over 24 atoms, and those with Pr, Nd or a noble gas. Eleven electron barriers with those metals, seven of them Cr's, were then 0.77 eV off, or 0.43 without Cr on BN, which was 2.2 eV too low. Three more were stopped unfinished.", "properties": {"electron barrier": {"bar": "missed, with an error in a change of substrate of 0.63 eV, against a bar of 0.40 and 1.31 for predicting no change", "least_change_taken_as_resolved": "0.65 eV"}, "hole barrier": {"bar": "missed, with an error in a change of substrate of 0.80 eV, against a bar of 0.40 and 1.71 for predicting no change", "least_change_taken_as_resolved": "0.8 eV"}}, "failed": {"a barrier's change between two metals on one substrate": "an error of 0.44 eV, against a bar of 0.40 and 0.38 for predicting no change", "work of separation": "an error in a change of 1.04 J/m², against a bar of 0.45 and 0.54 for predicting no change"}}, "known_limit": "Against measurements of liquid metals on crystals with a gap, this method's works of separation did worse than predicting no change. They are those of ideal, clean faces, and can be many times the measured ones, above all on diamond, SiC and nitrides. Our DFT code often warns that a k-mesh, which is shifted off Γ, lacks the crystal's symmetry. For 107 bulk crystals with that warning, the HSE06 gaps were within 0.1 eV of VASP's. Its effect on the slabs is untested.", "warnings": ["Nothing tests how far the two crystals would react in time, or whether this interface could be grown. Other faces, endings or oxygen contents can give very different values."], "substrate": {"formula": "Al2O3", "space_group": "C2/m", "lattice_lengths_A": [11.754, 2.903, 5.61], "face": "(100)", "cells_in_the_ending": 1, "outer_planes_before_relaxing": "AlO₂, Al at 0.9 Å, O₂ at 2.0 Å", "on_the_relaxed_bare_face": "each element's outermost atom lies at a depth of 0.0 Å for O and 0.3 Å for Al", "hse06_gap_eV": 6.64, "r2scan_rvv10_gap_without_spin_orbit_coupling_eV": 5.57, "spin_orbit_coupling_included": false, "bare_ionisation_energy_eV": 7.94, "bare_electron_affinity_eV": 1.3}, "film": {"formula": "TiSi2", "space_group": "Fddd", "lattice_lengths_A": [4.777, 8.226, 8.508], "face": "(111)", "cells_in_the_ending": 1, "outer_planes_before_relaxing": "Si, Si at 0.9 Å, Ti at 1.3 Å, Ti at 2.2 Å (the cut goes through a plane of Si₂, and leaves it partly filled, with Si)", "on_the_relaxed_bare_face": "each element's outermost atom lies at a depth of 0.0 Å for Si and 1.0 Å for Ti", "note": "The lattice lengths are the unstrained crystal's, and the bare levels the strained film's.", "bare_work_function_eV": 4.57}, "fit": "3 cells of TiSi₂(111) on 4 of Al₂O₃(100), with [01-1] along [010], in 65.1 Å² and 232 atoms; the film is strained by −0.4% and −3.0% in the plane and +1.1% along its normal", "values": {"electron_barrier_eV": 2.94, "hole_barrier_eV": 3.7, "work_of_separation_J_per_m2": 0.36, "shortest_distance_across_A": 2.8, "interface_dipole_eV": 0.33}, "standard_errors": {}, "definitions": {"electron_barrier_eV": "The substrate's conduction edge less the Fermi level.", "hole_barrier_eV": "The Fermi level less the substrate's valence edge.", "work_of_separation_J_per_m2": "The energy to part the interface into two relaxed slabs, with the film still strained.", "shortest_distance_across_A": "The shortest distance between an atom of the substrate and one of the film.", "interface_dipole_eV": "How far joining raises the film's levels against the substrate's, from where a common vacuum level puts them."}, "search": ["the learned potential PET-MAD, with D3's dispersion, relaxed 32 placings, and has a work of separation of 0.43 J/m² for this one", "Al₂O₃ ends, before relaxing and in one cell of its face, in AlO₂, Al at 0.9 Å, O₂ at 2.0 Å", "TiSi₂ ends, before relaxing and in one cell of its face, in Si, Si at 0.9 Å, Ti at 1.3 Å, Ti at 2.2 Å (the cut goes through a plane of Si₂, and leaves it partly filled, with Si)"], "other_endings": [], "bonding": "shortest distance across 2.80 Å (Si–O, the film's atom first); contacts within 1.17 times their covalent radii and 0.7 Å of both atoms' shortest: none", "structure": {"cell_A": [[-5.806, 0.0, 0.0], [-2.903, -11.219, 0.0], [0.0, 0.0, 51.2]], "symbols": "O O Al Al O O Al Al O O O O Al Al O O Al Al O O O O Al Al O O Al Al O O O O Al Al O O Al Al O O O O Al Al O O Al Al O O O O Al Al O O Al Al O O O O Al Al O O Al Al O O O O Al Al O O Al Al O O O O Al Al O O Al Al O O O O Al Al O O Al Al O O O O Al Al O O Al Al O O O O Al Al O O Al Al O O O O Al Al O O Al Al O O O O Al Al O O Al Al O O O O Al Al O O Al Al O O O O Al Al O O Al Al O O Si Si Ti Ti Si Si Si Si Ti Ti Si Si Si Si Ti Ti Si Si Si Si Ti Ti Si Si Si Si Ti Ti Si Si Si Si Ti Ti Si Si Si Si Ti Ti Si Si Si Si Ti Ti Si Si Si Si Ti Ti Si Si Si Si Ti Ti Si Si Si Si Ti Ti Si Si Si Si Ti Ti Si Si", "substrate_atoms": 160, "positions_from_the_learned_potential_A": [[-4.35, -4.47, 6.77], [-4.35, -1.3, 6.79], [-5.81, -0.08, 7.03], [-4.35, -2.89, 7.61], [-5.81, -2.91, 8.62], [-5.8, -0.05, 8.84], [-4.35, -0.09, 9.81], [-5.8, -2.81, 10.5], [-4.35, -1.64, 10.59], [-4.35, -4.16, 10.7], [-5.81, -2.97, 12.45], [-2.9, -5.5, 12.58], [-4.35, -4.33, 12.62], [-5.81, -1.45, 13.39], [-4.35, -1.5, 14.37], [-4.35, -4.2, 14.48], [-5.81, -4.25, 15.46], [-4.35, -1.37, 16.23], [-5.81, -0.2, 16.27], [-2.9, -2.73, 16.4], [-4.35, -1.55, 18.15], [-4.35, -4.08, 18.28], [-5.81, -2.9, 18.32], [-4.35, -0.02, 19.09], [-5.81, -0.07, 20.07], [-5.81, -2.78, 20.18], [-4.35, -2.83, 21.16], [-5.81, -5.56, 21.93], [-4.35, -4.38, 21.97], [-4.35, -1.3, 22.1], [-5.8, -0.12, 23.86], [-2.9, -2.63, 23.97], [-4.35, -1.47, 24.02], [-5.8, -4.2, 24.73], [-4.36, -4.23, 25.71], [-4.36, -1.36, 25.93], [-2.91, -1.39, 26.92], [-4.36, -4.21, 27.53], [-2.91, -2.98, 27.73], [-2.9, -5.43, 27.77], [-1.45, -4.47, 6.77], [-1.45, -1.3, 6.79], [-2.9, -0.08, 7.03], [-1.45, -2.89, 7.61], [-2.9, -2.91, 8.62], [-2.9, -0.05, 8.84], [-1.45, -0.09, 9.81], [-2.9, -2.81, 10.5], [-1.45, -1.64, 10.59], [-1.45, -4.16, 10.7], [-2.9, -2.97, 12.45], [-5.81, -5.5, 12.58], [-1.45, -4.33, 12.62], [-2.9, -1.45, 13.39], [-1.45, -1.5, 14.37], [-1.45, -4.2, 14.48], [-2.9, -4.25, 15.46], [-1.45, -1.37, 16.23], [-2.9, -0.2, 16.27], [-5.81, -2.73, 16.4], [-1.45, -1.55, 18.15], [-1.45, -4.08, 18.28], [-2.9, -2.9, 18.32], [-1.45, -0.02, 19.09], [-2.9, -0.07, 20.07], [-2.9, -2.78, 20.18], [-1.45, -2.83, 21.16], [-2.9, -5.56, 21.93], [-1.45, -4.38, 21.97], [-1.45, -1.3, 22.1], [-2.9, -0.12, 23.86], [-5.81, -2.63, 23.97], [-1.45, -1.47, 24.02], [-2.9, -4.19, 24.74], [-1.45, -4.23, 25.71], [-1.45, -1.36, 25.92], [-5.81, -1.41, 26.91], [-1.45, -4.21, 27.52], [-5.81, -2.98, 27.75], [-5.81, -5.42, 27.77], [-4.35, -10.08, 6.77], [-4.35, -6.91, 6.79], [-5.81, -5.69, 7.03], [-4.35, -8.5, 7.61], [-5.81, -8.52, 8.62], [-5.8, -5.66, 8.84], [-4.35, -5.7, 9.81], [-5.8, -8.42, 10.5], [-4.35, -7.25, 10.59], [-4.35, -9.77, 10.7], [-5.81, -8.58, 12.45], [-2.9, -11.11, 12.58], [-4.35, -9.94, 12.62], [-5.81, -7.06, 13.39], [-4.35, -7.11, 14.37], [-4.35, -9.81, 14.48], [-5.81, -9.86, 15.46], [-4.35, -6.98, 16.23], [-5.81, -5.81, 16.27], [-2.9, -8.34, 16.4], [-4.35, -7.16, 18.15], [-4.35, -9.69, 18.28], [-5.81, -8.51, 18.32], [-4.35, -5.63, 19.09], [-5.81, -5.68, 20.07], [-5.81, -8.39, 20.18], [-4.35, -8.44, 21.16], [-5.81, -11.17, 21.93], [-4.35, -9.99, 21.97], [-4.35, -6.91, 22.1], [-5.8, -5.74, 23.86], [-2.9, -8.25, 23.97], [-4.35, -7.08, 24.03], [-5.8, -9.8, 24.74], [-4.35, -9.84, 25.72], [-4.35, -6.99, 25.93], [-2.9, -7.01, 26.93], [-4.35, -9.82, 27.53], [-2.9, -8.6, 27.76], [-2.91, -11.06, 27.8], [-7.26, -10.08, 6.77], [-7.26, -6.91, 6.79], [-2.9, -5.69, 7.03], [-7.26, -8.5, 7.61], [-2.9, -8.52, 8.62], [-2.9, -5.66, 8.84], [-7.26, -5.7, 9.81], [-2.9, -8.42, 10.5], [-7.26, -7.25, 10.59], [-7.26, -9.77, 10.7], [-2.9, -8.58, 12.45], [-5.81, -11.11, 12.58], [-7.26, -9.94, 12.62], [-2.9, -7.06, 13.39], [-7.26, -7.11, 14.37], [-7.26, -9.81, 14.48], [-2.9, -9.86, 15.46], [-7.26, -6.98, 16.23], [-2.9, -5.81, 16.27], [-5.81, -8.34, 16.4], [-7.26, -7.16, 18.15], [-7.26, -9.69, 18.28], [-2.9, -8.51, 18.32], [-7.26, -5.63, 19.09], [-2.9, -5.68, 20.07], [-2.9, -8.39, 20.18], [-7.26, -8.44, 21.16], [-2.9, -11.17, 21.93], [-7.26, -9.99, 21.97], [-7.26, -6.91, 22.1], [-2.9, -5.74, 23.86], [-5.8, -8.25, 23.97], [-7.26, -7.08, 24.03], [-2.9, -9.8, 24.74], [-7.25, -9.84, 25.73], [-7.26, -6.99, 25.93], [-5.8, -6.99, 26.92], [-7.25, -9.81, 27.54], [-5.79, -8.57, 27.78], [-5.8, -11.03, 27.78], [-2.06, -6.2, 44.43], [-2.67, -2.61, 43.9], [-6.61, -4.11, 43.49], [-3.8, -4.83, 42.72], [-4.69, -2.5, 42.09], [-1.88, -3.29, 41.38], [-5.75, -4.77, 41.06], [-2.97, -5.53, 40.11], [-3.85, -3.24, 39.77], [-6.83, -4.0, 38.89], [-4.84, -5.45, 38.53], [-4.9, -2.47, 37.63], [-2.97, -3.98, 37.31], [-5.93, -4.74, 36.39], [-3.95, -6.2, 36.04], [-4.02, -3.22, 35.15], [-1.99, -4.67, 34.82], [-5.03, -5.42, 33.87], [-6.0, -3.17, 33.57], [-3.18, -3.95, 32.86], [-4.06, -1.63, 32.18], [-4.16, -6.12, 31.43], [-5.16, -3.85, 31.08], [-2.9, -3.98, 30.53], [-4.96, -2.46, 44.43], [-2.67, -10.09, 43.9], [-3.7, -0.37, 43.49], [-0.89, -1.09, 42.72], [-4.69, -9.98, 42.09], [-7.69, -10.76, 41.38], [-2.85, -1.03, 41.06], [-5.88, -1.79, 40.11], [-3.85, -10.72, 39.77], [-3.92, -0.26, 38.89], [-1.94, -1.71, 38.53], [-4.9, -9.95, 37.63], [-0.07, -0.24, 37.31], [-3.03, -1.0, 36.39], [-1.05, -2.46, 36.04], [-4.02, -10.7, 35.16], [-4.9, -0.92, 34.82], [-2.12, -1.67, 33.87], [-5.99, -10.65, 33.58], [-0.27, -0.2, 32.83], [-4.06, -9.11, 32.19], [-1.23, -2.34, 31.44], [-2.25, -0.09, 31.07], [-5.8, -0.23, 30.46], [-4.96, -9.94, 44.43], [-5.57, -6.35, 43.9], [-3.7, -7.85, 43.49], [-6.7, -8.57, 42.72], [-1.79, -6.24, 42.09], [-4.78, -7.03, 41.38], [-2.85, -8.51, 41.06], [-5.88, -9.27, 40.11], [-6.75, -6.98, 39.77], [-3.92, -7.74, 38.89], [-7.75, -9.19, 38.53], [-2.0, -6.21, 37.63], [-5.88, -7.72, 37.31], [-3.03, -8.48, 36.39], [-6.85, -9.94, 36.04], [-6.92, -6.96, 35.15], [-4.9, -8.4, 34.81], [-7.92, -9.15, 33.88], [-3.1, -6.91, 33.57], [-6.08, -7.69, 32.82], [-6.97, -5.37, 32.2], [-7.06, -9.85, 31.48], [-2.23, -7.58, 31.07], [-5.78, -7.81, 30.45]], "relaxed_positions_A": [[-4.35, -4.47, 6.77], [-4.35, -1.3, 6.79], [-5.81, -0.08, 7.03], [-4.35, -2.89, 7.61], [-5.81, -2.91, 8.62], [-5.8, -0.05, 8.84], [-4.35, -0.09, 9.81], [-5.8, -2.81, 10.5], [-4.35, -1.64, 10.59], [-4.35, -4.16, 10.7], [-5.81, -2.97, 12.45], [-2.9, -5.5, 12.58], [-4.35, -4.33, 12.62], [-5.81, -1.45, 13.39], [-4.35, -1.5, 14.37], [-4.35, -4.2, 14.48], [-5.81, -4.25, 15.46], [-4.35, -1.37, 16.23], [-5.81, -0.2, 16.27], [-2.9, -2.73, 16.4], [-4.35, -1.55, 18.15], [-4.35, -4.08, 18.28], [-5.81, -2.9, 18.32], [-4.35, -0.02, 19.09], [-5.81, -0.07, 20.07], [-5.81, -2.78, 20.18], [-4.35, -2.83, 21.16], [-5.81, -5.56, 21.93], [-4.35, -4.38, 21.97], [-4.35, -1.3, 22.1], [-5.81, -0.12, 23.85], [-2.9, -2.64, 23.96], [-4.36, -1.47, 24.04], [-5.81, -4.2, 24.75], [-4.36, -4.23, 25.71], [-4.36, -1.37, 25.92], [-2.91, -1.39, 26.93], [-4.36, -4.21, 27.54], [-2.91, -2.98, 27.72], [-2.9, -5.43, 27.76], [-1.45, -4.47, 6.77], [-1.45, -1.3, 6.79], [-2.9, -0.08, 7.03], [-1.45, -2.89, 7.61], [-2.9, -2.91, 8.62], [-2.9, -0.05, 8.84], [-1.45, -0.09, 9.81], [-2.9, -2.81, 10.5], [-1.45, -1.64, 10.59], [-1.45, -4.16, 10.7], [-2.9, -2.97, 12.45], [-5.81, -5.5, 12.58], [-1.45, -4.33, 12.62], [-2.9, -1.45, 13.39], [-1.45, -1.5, 14.37], [-1.45, -4.2, 14.48], [-2.9, -4.25, 15.46], [-1.45, -1.37, 16.23], [-2.9, -0.2, 16.27], [-5.81, -2.73, 16.4], [-1.45, -1.55, 18.15], [-1.45, -4.08, 18.28], [-2.9, -2.9, 18.32], [-1.45, -0.02, 19.09], [-2.9, -0.07, 20.07], [-2.9, -2.78, 20.18], [-1.45, -2.83, 21.16], [-2.9, -5.56, 21.93], [-1.45, -4.38, 21.97], [-1.45, -1.3, 22.1], [-2.9, -0.12, 23.85], [-5.81, -2.64, 23.96], [-1.45, -1.47, 24.04], [-2.91, -4.2, 24.75], [-1.45, -4.23, 25.71], [-1.46, -1.37, 25.92], [-5.81, -1.41, 26.92], [-1.45, -4.21, 27.54], [-5.81, -2.98, 27.74], [-5.81, -5.43, 27.76], [-4.35, -10.08, 6.77], [-4.35, -6.91, 6.79], [-5.81, -5.69, 7.03], [-4.35, -8.5, 7.61], [-5.81, -8.52, 8.62], [-5.8, -5.66, 8.84], [-4.35, -5.7, 9.81], [-5.8, -8.42, 10.5], [-4.35, -7.25, 10.59], [-4.35, -9.77, 10.7], [-5.81, -8.58, 12.45], [-2.9, -11.11, 12.58], [-4.35, -9.94, 12.62], [-5.81, -7.06, 13.39], [-4.35, -7.11, 14.37], [-4.35, -9.81, 14.48], [-5.81, -9.86, 15.46], [-4.35, -6.98, 16.23], [-5.81, -5.81, 16.27], [-2.9, -8.34, 16.4], [-4.35, -7.16, 18.15], [-4.35, -9.69, 18.28], [-5.81, -8.51, 18.32], [-4.35, -5.63, 19.09], [-5.81, -5.68, 20.07], [-5.81, -8.39, 20.18], [-4.35, -8.44, 21.16], [-5.81, -11.17, 21.93], [-4.35, -9.99, 21.97], [-4.35, -6.91, 22.1], [-5.81, -5.74, 23.85], [-2.9, -8.25, 23.96], [-4.35, -7.08, 24.04], [-5.81, -9.81, 24.75], [-4.35, -9.84, 25.71], [-4.35, -6.99, 25.92], [-2.9, -7.01, 26.94], [-4.36, -9.81, 27.53], [-2.91, -8.6, 27.75], [-2.91, -11.05, 27.77], [-7.26, -10.08, 6.77], [-7.26, -6.91, 6.79], [-2.9, -5.69, 7.03], [-7.26, -8.5, 7.61], [-2.9, -8.52, 8.62], [-2.9, -5.66, 8.84], [-7.26, -5.7, 9.81], [-2.9, -8.42, 10.5], [-7.26, -7.25, 10.59], [-7.26, -9.77, 10.7], [-2.9, -8.58, 12.45], [-5.81, -11.11, 12.58], [-7.26, -9.94, 12.62], [-2.9, -7.06, 13.39], [-7.26, -7.11, 14.37], [-7.26, -9.81, 14.48], [-2.9, -9.86, 15.46], [-7.26, -6.98, 16.23], [-2.9, -5.81, 16.27], [-5.81, -8.34, 16.4], [-7.26, -7.16, 18.15], [-7.26, -9.69, 18.28], [-2.9, -8.51, 18.32], [-7.26, -5.63, 19.09], [-2.9, -5.68, 20.07], [-2.9, -8.39, 20.18], [-7.26, -8.44, 21.16], [-2.9, -11.17, 21.93], [-7.26, -9.99, 21.97], [-7.26, -6.91, 22.1], [-2.9, -5.74, 23.85], [-5.81, -8.25, 23.97], [-7.26, -7.08, 24.04], [-2.9, -9.8, 24.75], [-7.26, -9.84, 25.72], [-7.26, -6.99, 25.92], [-5.81, -6.99, 26.92], [-7.26, -9.82, 27.55], [-5.8, -8.58, 27.75], [-5.81, -11.03, 27.77], [-2.04, -6.19, 44.54], [-2.64, -2.6, 44.01], [-6.59, -4.1, 43.6], [-3.78, -4.82, 42.83], [-4.67, -2.5, 42.2], [-1.86, -3.28, 41.49], [-5.73, -4.77, 41.17], [-2.95, -5.53, 40.22], [-3.82, -3.23, 39.88], [-6.81, -3.99, 39.0], [-4.82, -5.45, 38.64], [-4.88, -2.47, 37.73], [-2.95, -3.97, 37.41], [-5.91, -4.74, 36.5], [-3.93, -6.19, 36.15], [-4.02, -3.23, 35.25], [-1.99, -4.67, 34.92], [-5.02, -5.41, 33.97], [-5.97, -3.16, 33.64], [-3.14, -3.92, 32.91], [-4.05, -1.63, 32.26], [-4.15, -6.11, 31.51], [-5.14, -3.84, 31.16], [-2.87, -3.97, 30.58], [-4.94, -2.45, 44.54], [-2.64, -10.08, 44.01], [-3.68, -0.36, 43.6], [-0.87, -1.08, 42.83], [-4.67, -9.97, 42.2], [-7.67, -10.76, 41.49], [-2.83, -1.03, 41.17], [-5.86, -1.79, 40.22], [-3.82, -10.71, 39.88], [-3.9, -0.25, 39.0], [-1.92, -1.71, 38.64], [-4.88, -9.95, 37.73], [-0.05, -0.23, 37.41], [-3.01, -1.0, 36.5], [-1.02, -2.45, 36.15], [-4.02, -10.7, 35.25], [-4.9, -0.92, 34.91], [-2.11, -1.67, 33.97], [-5.96, -10.65, 33.64], [-0.24, -0.18, 32.89], [-4.05, -9.11, 32.26], [-1.22, -2.35, 31.52], [-2.23, -0.1, 31.13], [-5.76, -0.23, 30.53], [-4.94, -9.93, 44.54], [-5.55, -6.34, 44.01], [-3.68, -7.84, 43.6], [-6.68, -8.56, 42.83], [-1.77, -6.24, 42.2], [-4.76, -7.02, 41.49], [-2.83, -8.51, 41.17], [-5.86, -9.27, 40.22], [-6.73, -6.97, 39.88], [-3.9, -7.73, 39.0], [-7.73, -9.18, 38.64], [-1.98, -6.21, 37.73], [-5.85, -7.71, 37.41], [-3.01, -8.48, 36.5], [-6.83, -9.93, 36.15], [-6.92, -6.97, 35.25], [-4.9, -8.4, 34.91], [-7.92, -9.15, 33.97], [-3.06, -6.91, 33.64], [-6.04, -7.65, 32.89], [-6.96, -5.37, 32.26], [-7.04, -9.84, 31.54], [-2.24, -7.58, 31.15], [-5.77, -7.75, 30.54]], "largest_force_eV_per_A": 0.061}, "run_times": ["structure search with the learned potential PET-MAD and D3 (232 atoms): 625 s on 16 vCPUs (AMD EPYC).", "r²SCAN+rVV10 potentials and edges of a bulk crystal in our DFT code (10 atoms): 5 s on 16 vCPUs (Intel Xeon).", "HSE06 band edges of a bulk crystal in our DFT code (10 atoms): 27 s on 16 vCPUs (Intel Xeon).", "r²SCAN+rVV10 relaxation of a slab in our DFT code, 3 runs (72 to 232 atoms): 62 to 521 s each on 16 vCPUs (AMD EPYC).", "r²SCAN+rVV10 single point of a slab in our DFT code (232 atoms): 260 s on 60 vCPUs (Intel Xeon).", "r²SCAN+rVV10 single point of a slab in our DFT code, 2 runs (72 to 160 atoms): 53 to 172 s each on 16 vCPUs (AMD EPYC, Intel Xeon)."]}